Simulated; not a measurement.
{"material": "Pm-3m KZnF₃(100) on I-43m Ca₄Al₆O₁₃(100)", "family": "junctions of semiconductors and insulators", "design": {"substrate": "Ca4Al6O13", "film": "KZnF3", "fit": 1}, "method": "One abrupt interface between two stoichiometric slabs in vacuum, at 0 K, with the film strained to the substrate. Indices are on the axes of each space group's standard setting. Each crystal was relaxed beforehand in r²SCAN+rVV10 in VASP. The learned potential PET-MAD ranked its faces and endings, and with D3 chose the arrangement, and but for magnetic metals and some other magnets set the film's thinning and inner displacements and each slab's far face, which DFT holds as they are. r²SCAN+rVV10 in our DFT code (PAW, 480 eV, dipole correction) relaxed up to 6 Å on each side of the interface, and the same atoms of each slab alone, for up to three pairs of endings. The values are those of the pair with the highest work of separation less the cost of its two cuts, which is the potential's less what the bare slabs gain in DFT. Band edges are those of the unstrained bulk crystals in HSE06, plus any spin–orbit shift from r²SCAN in VASP, lined up by the atoms' potentials in each slab's middle, and followed to the interface along any field there.", "check_against_measurements": {"summary": "The valence offsets were compared with published measurements on 103 pairs, whatever face was measured, and the conduction offsets on 40, many of them derived from measured gaps. They were 0.91 and 0.93 eV off (root mean square). Half of the valence offsets were within 0.38 eV, but 19 missed by over 1 eV, and the worst by 3.9 eV. Sorted afterwards, those with a face that is said to be made neutral by a partly filled plane, or with a warning of a field, did no better than predicting no change, and those with a gap of over 6 eV were about 1.2 eV off. The work and the dipole are unchecked. About a fifth of the library was added after this comparison: most of its magnets, ordered alloys and semimetals, every crystal of over 24 atoms, and those with Pr, Nd or a noble gas.", "properties": {"valence offset": {"bar": "missed, with a mean error in a change of 0.92 eV, against a bar of 0.35 and 1.76 for predicting no change", "least_change_taken_as_resolved": "0.95 eV"}, "conduction offset": {"bar": "missed, with a mean error in a change of 0.70 eV, against a bar of 0.35 and 1.42 for predicting no change", "least_change_taken_as_resolved": "0.95 eV"}}}, "warnings": ["Nothing tests how far the two crystals would react in time, or whether this interface could be grown. Other faces, endings or oxygen contents can give very different values."], "caution": "Some of these results are doubtful; see the notes after them.", "substrate": {"formula": "Ca4Al6O13", "space_group": "I-43m", "lattice_lengths_A": [8.784, 8.784, 8.784], "face": "(100)", "cells_in_the_ending": 1, "outer_planes_before_relaxing": "CaO, Al at 1.0 Å, CaO₃ at 1.9 Å, O₂ at 2.4 Å (the cut goes through a plane of Ca₂O₄, and leaves it partly filled, with CaO)", "on_the_relaxed_bare_face": "each element's outermost atom lies at a depth of 0.0 Å for O, 0.1 Å for Ca and 0.6 Å for Al", "hse06_gap_eV": 5.6, "r2scan_rvv10_gap_without_spin_orbit_coupling_eV": 4.43, "spin_orbit_coupling_included": false, "bare_ionisation_energy_eV": 6.27, "bare_electron_affinity_eV": 0.67}, "film": {"formula": "KZnF3", "space_group": "Pm-3m", "lattice_lengths_A": [4.034, 4.034, 4.034], "face": "(100)", "cells_in_the_ending": 1, "outer_planes_before_relaxing": "ZnF₂, KF at 2.0 Å", "on_the_relaxed_bare_face": "each element's outermost atom lies at a depth of 0.0 Å for F, 0.1 Å for Zn and 2.0 Å for K", "note": "The lattice lengths are the unstrained crystal's, and the bare levels the strained film's.", "hse06_gap_eV": 6.38, "r2scan_rvv10_gap_without_spin_orbit_coupling_eV": 4.61, "spin_orbit_coupling_included": true, "bare_ionisation_energy_eV": 8.19, "bare_electron_affinity_eV": 1.81}, "fit": "5 cells of KZnF₃(100) on 1 of Ca₄Al₆O₁₃(100), with [02-1] along [001], in 77.2 Å² and 240 atoms; the film is strained by −2.6% and −2.6% in the plane and +2.4% along its normal", "values": {"valence_offset_eV": 0.13, "conduction_offset_eV": 0.91, "work_of_separation_J_per_m2": 1.52, "shortest_distance_across_A": 1.74, "interface_dipole_eV": 2.05, "alignment": "between types I and II, as the two valence edges are nearly level"}, "standard_errors": {}, "definitions": {"valence_offset_eV": "The film's valence edge less the substrate's.", "conduction_offset_eV": "The film's conduction edge less the substrate's.", "work_of_separation_J_per_m2": "The energy to part the interface into two relaxed slabs, with the film still strained.", "shortest_distance_across_A": "The shortest distance between an atom of the substrate and one of the film.", "interface_dipole_eV": "How far joining raises the film's levels against the substrate's, from where a common vacuum level puts them."}, "search": ["the learned potential PET-MAD, with D3's dispersion, relaxed 32 placings of 2 pairs of endings, and has a work of separation of 1.57 J/m² for this one", "Ca₄Al₆O₁₃ ends, before relaxing and in one cell of its face, in CaO, Al at 1.0 Å, CaO₃ at 1.9 Å, O₂ at 2.4 Å (the cut goes through a plane of Ca₂O₄, and leaves it partly filled, with CaO)", "KZnF₃ ends, before relaxing and in one cell of its face, in ZnF₂, KF at 2.0 Å"], "other_endings": ["in the same DFT with KZnF₃ ending in KF, ZnF₂ at 2.0 Å, which ranks 0.72 J/m² behind: valence offset −1.50 eV, conduction offset −0.72 eV, dipole −0.83 eV and work of separation 0.80 J/m², with a bare ionisation energy of 6.94 eV for KZnF₃ and F–Al nearest across (its joined cell's furthest atom, of Ca, moved 2.09 Å; less sure, for a field in a slab, a rearranged joined cell and a rearranged bare slab)"], "bonding": "shortest distance across 1.74 Å (F–Al, the film's atom first); contacts within 1.17 times their covalent radii and 0.7 Å of both atoms' shortest: F–Al 2.6 per nm² at 1.74 Å, Zn–O 6.5 per nm² at 1.92–2.18 Å, F–Ca 6.5 per nm² at 2.25–2.65 Å", "structure": {"cell_A": [[8.784, 0.0, 0.0], [0.0, 8.784, 0.0], [0.0, 0.0, 56.0]], "symbols": "O Ca Al Ca O O O O O Al Al Al Al O O O O O O O Ca Ca Al Al Ca Ca O O O O O O Al Al Al Al O O O O O O O Ca Ca Al Al Ca Ca O O O O O O Al Al Al Al O O O O O O O Ca Ca Al Al Ca Ca O O O O O O Al Al Al Al O O O O O O O Ca Ca Al Al Ca Ca O O O O O O Al Al Al Al O O O O O O Ca Al Ca O K F Zn F F K F Zn F F K F Zn F F K F Zn F F K F Zn F F K F Zn F F K F Zn F F K F Zn F F K F Zn F F K F Zn F F K F Zn F F K F Zn F F K F Zn F F K F Zn F F K F Zn F F K F Zn F F K F Zn F F K F Zn F F K F Zn F F K F Zn F F K F Zn F F K F Zn F F K F Zn F F K F Zn F F K F Zn F F", "substrate_atoms": 115, "positions_from_the_learned_potential_A": [[0.8, 2.04, 6.99], [3.03, 1.89, 7.07], [0.29, 3.56, 7.56], [7.35, 1.17, 8.19], [4.99, 1.2, 8.09], [7.48, 3.46, 8.15], [1.29, 4.85, 7.99], [3.2, 3.09, 8.82], [5.71, 5.69, 8.65], [6.62, 4.37, 9.37], [4.61, 6.43, 9.66], [2.23, 4.42, 9.4], [4.48, 2.11, 9.51], [8.44, 0.33, 9.84], [3.15, 5.72, 10.16], [5.65, 3.17, 10.25], [3.62, 1.18, 10.73], [5.22, 7.58, 10.75], [1.28, 3.7, 10.69], [7.58, 5.14, 10.63], [7.53, 7.42, 10.86], [1.32, 1.42, 10.84], [0.0, 4.4, 11.65], [4.39, 8.78, 11.74], [2.99, 5.71, 12.52], [5.78, 3.04, 12.51], [0.77, 5.64, 12.63], [8.02, 3.18, 12.65], [3.18, 7.94, 12.7], [5.58, 0.81, 12.71], [7.55, 7.55, 13.1], [1.23, 1.23, 13.1], [2.2, 8.78, 13.89], [0.0, 2.2, 13.89], [6.59, 0.0, 13.89], [0.0, 6.59, 13.89], [4.39, 4.39, 13.89], [7.55, 1.23, 14.67], [1.23, 7.55, 14.67], [8.0, 5.62, 15.12], [0.79, 3.16, 15.12], [5.62, 8.0, 15.12], [3.16, 0.79, 15.12], [3.04, 3.04, 15.24], [5.74, 5.74, 15.24], [4.39, 0.0, 16.08], [0.0, 4.39, 16.08], [7.43, 1.35, 16.93], [1.35, 7.43, 16.93], [5.18, 1.23, 17.05], [3.6, 7.55, 17.05], [7.55, 3.6, 17.05], [1.23, 5.18, 17.05], [3.16, 3.16, 17.49], [5.62, 5.62, 17.49], [6.59, 4.39, 18.28], [4.39, 6.59, 18.28], [2.2, 4.39, 18.28], [4.39, 2.2, 18.28], [0.0, 0.0, 18.28], [3.16, 5.62, 19.07], [5.62, 3.16, 19.07], [3.6, 1.23, 19.51], [5.18, 7.55, 19.51], [1.23, 3.6, 19.51], [7.55, 5.18, 19.51], [7.43, 7.43, 19.63], [1.35, 1.35, 19.63], [0.0, 4.39, 20.47], [4.39, 0.0, 20.47], [3.04, 5.74, 21.32], [5.74, 3.04, 21.32], [0.79, 5.62, 21.44], [8.0, 3.16, 21.44], [3.16, 8.0, 21.44], [5.62, 0.79, 21.44], [7.55, 7.55, 21.88], [1.23, 1.23, 21.88], [2.2, 8.78, 22.67], [0.0, 2.2, 22.67], [6.59, 0.0, 22.67], [0.0, 6.59, 22.67], [4.39, 4.39, 22.67], [7.55, 1.23, 23.46], [1.23, 7.55, 23.46], [7.95, 5.59, 23.88], [0.7, 3.12, 23.98], [5.64, 7.99, 23.89], [3.2, 0.8, 23.91], [2.97, 3.06, 24.02], [5.7, 5.76, 24.15], [4.48, 0.05, 24.88], [8.74, 4.42, 24.92], [7.6, 1.45, 25.63], [1.52, 7.44, 25.66], [5.29, 1.25, 25.91], [3.79, 7.56, 25.85], [7.6, 3.71, 26.07], [1.34, 5.17, 25.68], [3.1, 3.1, 26.33], [5.55, 5.49, 26.45], [6.51, 4.32, 27.32], [4.45, 6.63, 27.15], [2.25, 4.5, 26.98], [4.32, 2.13, 27.1], [0.34, 0.21, 26.51], [3.07, 5.81, 27.83], [5.48, 3.05, 28.08], [3.63, 0.91, 28.14], [1.37, 3.87, 28.33], [7.45, 4.9, 28.71], [1.43, 1.45, 27.86], [8.61, 3.66, 29.09], [6.19, 0.86, 28.81], [8.19, 1.99, 28.75], [2.56, 2.35, 48.87], [1.68, 4.98, 49.01], [1.68, 4.98, 46.97], [3.44, 4.11, 46.93], [0.81, 3.22, 46.93], [2.56, 2.35, 44.87], [1.69, 4.98, 44.9], [1.69, 4.98, 42.84], [3.44, 4.1, 42.84], [0.81, 3.23, 42.84], [2.57, 2.35, 40.78], [1.69, 4.98, 40.78], [1.69, 4.98, 38.71], [3.44, 4.1, 38.71], [0.81, 3.23, 38.71], [2.57, 2.35, 36.65], [1.69, 4.98, 36.65], [1.69, 4.99, 34.6], [3.44, 4.09, 34.69], [0.77, 3.2, 34.57], [2.5, 2.44, 32.5], [1.73, 5.03, 32.63], [2.26, 5.39, 29.63], [3.28, 3.91, 30.39], [0.41, 3.48, 30.72], [4.32, 5.86, 48.87], [3.44, 8.5, 49.01], [3.44, 8.5, 46.97], [5.2, 7.62, 46.93], [2.56, 6.74, 46.93], [4.32, 5.86, 44.87], [3.44, 8.5, 44.9], [3.44, 8.5, 42.84], [5.2, 7.62, 42.84], [2.57, 6.74, 42.84], [4.32, 5.86, 40.78], [3.44, 8.5, 40.78], [3.44, 8.5, 38.71], [5.2, 7.62, 38.71], [2.57, 6.74, 38.71], [4.32, 5.86, 36.65], [3.44, 8.5, 36.65], [3.44, 8.52, 34.56], [5.22, 7.59, 34.51], [2.58, 6.77, 34.67], [4.22, 5.91, 32.6], [3.42, 8.61, 32.56], [3.38, 0.01, 29.83], [5.39, 7.5, 28.34], [3.16, 7.0, 30.38], [7.84, 4.1, 48.87], [6.95, 6.74, 49.01], [6.95, 6.74, 46.97], [8.71, 5.86, 46.93], [6.08, 4.98, 46.93], [7.84, 4.11, 44.87], [6.96, 6.74, 44.9], [6.96, 6.74, 42.84], [8.71, 5.86, 42.84], [6.08, 4.98, 42.84], [7.84, 4.1, 40.78], [6.96, 6.74, 40.78], [6.96, 6.74, 38.71], [8.71, 5.86, 38.71], [6.08, 4.98, 38.71], [7.84, 4.1, 36.65], [6.96, 6.74, 36.65], [6.97, 6.73, 34.56], [8.7, 5.87, 34.65], [6.08, 4.99, 34.55], [7.85, 4.14, 32.73], [7.19, 6.65, 32.28], [7.31, 6.29, 30.22], [0.53, 6.16, 30.19], [5.64, 5.33, 30.54], [0.81, 7.62, 48.87], [8.71, 1.47, 49.01], [8.71, 1.47, 46.97], [1.69, 0.59, 46.93], [7.83, 8.5, 46.93], [0.81, 7.62, 44.87], [8.71, 1.47, 44.9], [8.71, 1.47, 42.84], [1.69, 0.59, 42.84], [7.84, 8.5, 42.84], [0.81, 7.62, 40.78], [8.71, 1.47, 40.78], [8.71, 1.47, 38.71], [1.69, 0.59, 38.71], [7.84, 8.5, 38.71], [0.81, 7.62, 36.65], [8.71, 1.47, 36.65], [8.71, 1.45, 34.62], [1.67, 0.61, 34.6], [7.82, 8.49, 34.55], [0.98, 7.53, 32.47], [8.72, 1.26, 32.46], [8.51, 1.34, 30.57], [1.54, 0.65, 30.13], [7.38, 8.34, 30.2], [6.08, 0.59, 48.87], [5.2, 3.23, 49.01], [5.2, 3.23, 46.97], [6.96, 2.35, 46.93], [4.32, 1.47, 46.93], [6.08, 0.59, 44.87], [5.2, 3.23, 44.9], [5.2, 3.23, 42.84], [6.96, 2.35, 42.84], [4.32, 1.47, 42.84], [6.08, 0.59, 40.78], [5.2, 3.23, 40.78], [5.2, 3.23, 38.71], [6.96, 2.35, 38.71], [4.32, 1.47, 38.71], [6.08, 0.59, 36.65], [5.2, 3.23, 36.65], [5.18, 3.24, 34.57], [6.95, 2.34, 34.52], [4.36, 1.46, 34.66], [6.01, 0.57, 32.66], [5.01, 3.31, 32.52], [5.14, 3.42, 30.39], [6.79, 2.49, 30.82], [4.72, 1.21, 30.54]], "relaxed_positions_A": [[0.8, 2.04, 6.99], [3.03, 1.89, 7.07], [0.29, 3.56, 7.56], [7.35, 1.17, 8.19], [4.99, 1.2, 8.09], [7.48, 3.46, 8.15], [1.29, 4.85, 7.99], [3.2, 3.09, 8.82], [5.71, 5.69, 8.65], [6.62, 4.37, 9.37], [4.61, 6.43, 9.66], [2.23, 4.42, 9.4], [4.48, 2.11, 9.51], [8.44, 0.33, 9.84], [3.15, 5.72, 10.16], [5.65, 3.17, 10.25], [3.62, 1.18, 10.73], [5.22, 7.58, 10.75], [1.28, 3.7, 10.69], [7.58, 5.14, 10.63], [7.53, 7.42, 10.86], [1.32, 1.42, 10.84], [0.0, 4.4, 11.65], [4.39, 8.78, 11.74], [2.99, 5.71, 12.52], [5.78, 3.04, 12.51], [0.77, 5.64, 12.63], [8.02, 3.18, 12.65], [3.18, 7.94, 12.7], [5.58, 0.81, 12.71], [7.55, 7.55, 13.1], [1.23, 1.23, 13.1], [2.2, 8.78, 13.89], [0.0, 2.2, 13.89], [6.59, 0.0, 13.89], [0.0, 6.59, 13.89], [4.39, 4.39, 13.89], [7.55, 1.23, 14.67], [1.23, 7.55, 14.67], [8.0, 5.62, 15.12], [0.79, 3.16, 15.12], [5.62, 8.0, 15.12], [3.16, 0.79, 15.12], [3.04, 3.04, 15.24], [5.74, 5.74, 15.24], [4.39, 0.0, 16.08], [0.0, 4.39, 16.08], [7.43, 1.35, 16.93], [1.35, 7.43, 16.93], [5.18, 1.23, 17.05], [3.6, 7.55, 17.05], [7.55, 3.6, 17.05], [1.23, 5.18, 17.05], [3.16, 3.16, 17.49], [5.62, 5.62, 17.49], [6.59, 4.39, 18.28], [4.39, 6.59, 18.28], [2.2, 4.39, 18.28], [4.39, 2.2, 18.28], [0.0, 0.0, 18.28], [3.16, 5.62, 19.07], [5.62, 3.16, 19.07], [3.6, 1.23, 19.51], [5.18, 7.55, 19.51], [1.23, 3.6, 19.51], [7.55, 5.18, 19.51], [7.43, 7.43, 19.63], [1.35, 1.35, 19.63], [0.0, 4.39, 20.47], [4.39, 0.0, 20.47], [3.04, 5.74, 21.32], [5.74, 3.04, 21.32], [0.79, 5.62, 21.44], [8.0, 3.16, 21.44], [3.16, 8.0, 21.44], [5.62, 0.79, 21.44], [7.55, 7.55, 21.88], [1.23, 1.23, 21.88], [2.2, 8.78, 22.67], [0.0, 2.2, 22.67], [6.59, 0.0, 22.67], [0.0, 6.59, 22.67], [4.39, 4.39, 22.67], [7.55, 1.23, 23.46], [1.23, 7.55, 23.46], [7.95, 5.6, 23.89], [0.7, 3.12, 23.98], [5.65, 7.99, 23.91], [3.2, 0.8, 23.91], [2.96, 3.06, 24.02], [5.71, 5.75, 24.14], [4.47, 0.05, 24.88], [8.74, 4.42, 24.92], [7.59, 1.44, 25.63], [1.49, 7.43, 25.66], [5.28, 1.25, 25.92], [3.78, 7.57, 25.86], [7.6, 3.7, 26.07], [1.33, 5.17, 25.69], [3.1, 3.1, 26.33], [5.54, 5.49, 26.45], [6.5, 4.32, 27.31], [4.44, 6.64, 27.15], [2.25, 4.5, 26.99], [4.32, 2.13, 27.11], [0.35, 0.23, 26.5], [3.07, 5.81, 27.84], [5.47, 3.05, 28.1], [3.63, 0.92, 28.16], [1.37, 3.87, 28.34], [7.46, 4.9, 28.69], [1.43, 1.45, 27.85], [8.62, 3.66, 29.09], [6.2, 0.86, 28.82], [8.19, 1.99, 28.74], [2.56, 2.35, 48.86], [1.68, 4.99, 49.0], [1.68, 4.99, 46.96], [3.44, 4.11, 46.92], [0.8, 3.23, 46.92], [2.56, 2.35, 44.86], [1.68, 4.99, 44.89], [1.68, 4.99, 42.83], [3.44, 4.11, 42.83], [0.8, 3.23, 42.83], [2.56, 2.35, 40.76], [1.68, 4.99, 40.76], [1.68, 4.99, 38.7], [3.44, 4.11, 38.7], [0.8, 3.23, 38.7], [2.56, 2.35, 36.63], [1.68, 4.99, 36.63], [1.69, 4.99, 34.58], [3.43, 4.09, 34.69], [0.77, 3.21, 34.56], [2.51, 2.43, 32.49], [1.74, 5.03, 32.62], [2.26, 5.38, 29.63], [3.3, 3.91, 30.39], [0.39, 3.48, 30.72], [4.32, 5.86, 48.86], [3.44, 8.5, 49.0], [3.44, 8.5, 46.96], [5.2, 7.62, 46.92], [2.56, 6.74, 46.92], [4.32, 5.87, 44.86], [3.44, 8.5, 44.89], [3.44, 8.5, 42.83], [5.2, 7.62, 42.83], [2.56, 6.74, 42.83], [4.32, 5.86, 40.76], [3.44, 8.5, 40.76], [3.44, 8.5, 38.7], [5.2, 7.62, 38.7], [2.56, 6.74, 38.7], [4.32, 5.86, 36.63], [3.44, 8.5, 36.63], [3.44, 8.52, 34.55], [5.22, 7.59, 34.52], [2.57, 6.76, 34.66], [4.23, 5.92, 32.6], [3.42, 8.6, 32.55], [3.38, 0.0, 29.83], [5.37, 7.51, 28.34], [3.16, 7.0, 30.39], [7.83, 4.11, 48.86], [6.95, 6.74, 49.0], [6.95, 6.74, 46.96], [8.71, 5.87, 46.92], [6.07, 4.98, 46.92], [7.83, 4.11, 44.86], [6.95, 6.74, 44.89], [6.95, 6.74, 42.83], [8.71, 5.86, 42.83], [6.08, 4.99, 42.83], [7.83, 4.11, 40.76], [6.95, 6.74, 40.76], [6.95, 6.74, 38.7], [8.71, 5.86, 38.7], [6.08, 4.99, 38.7], [7.83, 4.11, 36.63], [6.95, 6.74, 36.63], [6.97, 6.73, 34.53], [8.7, 5.87, 34.64], [6.08, 4.99, 34.56], [7.82, 4.13, 32.74], [7.18, 6.66, 32.32], [7.32, 6.29, 30.2], [0.53, 6.17, 30.2], [5.68, 5.31, 30.57], [0.8, 7.62, 48.86], [8.71, 1.47, 49.0], [8.71, 1.47, 46.96], [1.68, 0.6, 46.92], [7.83, 8.5, 46.92], [0.8, 7.62, 44.86], [8.71, 1.47, 44.89], [8.71, 1.47, 42.83], [1.68, 0.59, 42.83], [7.83, 8.5, 42.83], [0.8, 7.62, 40.76], [8.71, 1.47, 40.76], [8.71, 1.47, 38.7], [1.68, 0.59, 38.7], [7.83, 8.5, 38.7], [0.8, 7.62, 36.63], [8.71, 1.47, 36.63], [8.71, 1.45, 34.6], [1.67, 0.61, 34.61], [7.81, 8.49, 34.56], [0.98, 7.52, 32.48], [8.73, 1.25, 32.47], [8.51, 1.35, 30.57], [1.54, 0.66, 30.15], [7.38, 8.33, 30.2], [6.07, 0.59, 48.86], [5.19, 3.23, 49.0], [5.19, 3.23, 46.96], [6.95, 2.35, 46.92], [4.32, 1.47, 46.92], [6.07, 0.6, 44.86], [5.2, 3.23, 44.89], [5.2, 3.23, 42.83], [6.95, 2.35, 42.83], [4.32, 1.47, 42.83], [6.08, 0.59, 40.76], [5.2, 3.23, 40.76], [5.2, 3.23, 38.7], [6.95, 2.35, 38.7], [4.32, 1.47, 38.7], [6.08, 0.59, 36.63], [5.2, 3.23, 36.63], [5.17, 3.24, 34.56], [6.95, 2.34, 34.52], [4.36, 1.46, 34.65], [6.01, 0.56, 32.66], [5.03, 3.32, 32.51], [5.15, 3.41, 30.36], [6.79, 2.46, 30.83], [4.72, 1.21, 30.54]], "largest_force_eV_per_A": 0.062}, "notes_on_the_results": {"warnings": ["Ca₄Al₆O₁₃'s bare levels, and so the dipole, are those of its partly filled plane, and may be far from a real surface's. So may the line-up, where the crystals hardly bond.", "The slab of KZnF₃ carries a field, by which its levels are put 0.15 eV higher at the interface than in its middle. The values are less sure for that.", "The joined cell has rearranged, moving an atom of Ca in Ca₄Al₆O₁₃ by 2.6 Å and an atom of F in KZnF₃ by 2.1 Å, and another search could end elsewhere.", "The crystals have begun to react or mix, and the values include that. These atoms have lost at least half of their shortest bonds to their own crystal, and are bonded to the other: 2 F of KZnF₃ (from Zn to Al).", "Alone, the slab of Ca₄Al₆O₁₃ has rearranged, moving an atom of Ca by 1.4 Å. Its bare levels are that slab's, and the work is measured against it."]}, "run_times": ["structure search with the learned potential PET-MAD and D3 (240 atoms): 990 s on 16 vCPUs (AMD EPYC).", "r²SCAN+rVV10 potentials and edges of a bulk crystal in our DFT code, 2 runs (5 to 23 atoms): 6 to 21 s each on 16 vCPUs (AMD EPYC, Intel Xeon).", "HSE06 band edges of a bulk crystal in our DFT code, 2 runs (5 to 23 atoms): 7 to 90 s each on 16 vCPUs (AMD EPYC).", "r²SCAN+rVV10 relaxation of a slab in our DFT code, 5 runs (115 to 240 atoms): 49 to 509 s each on 16 vCPUs (AMD EPYC, Intel Xeon).", "r²SCAN+rVV10 single point of a slab in our DFT code, 2 runs (240 atoms): 319 to 394 s each on 60 vCPUs (AMD EPYC, Intel Xeon).", "r²SCAN+rVV10 single point of a slab in our DFT code, 3 runs (115 to 125 atoms): 59 to 170 s each on 16 vCPUs (AMD EPYC, Intel Xeon)."]}